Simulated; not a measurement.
{"material": "Imma MgB₇(010) on P4₂/mnm PbO₂(100)", "family": "junctions of semiconductors and insulators", "design": {"substrate": "PbO2", "film": "MgB7", "fit": 1}, "method": "Our DFT code. r²SCAN+rVV10 with PAW at 480 eV and a dipole correction, on two stoichiometric slabs that meet at one interface, in vacuum. A metal's slab is about 12 Å thick, and another's about 18 to 22 Å, or less in the densest crystals. The learned potential PET-MAD, with D3, thins the strained film, relaxes each slab's far face, and searches the placings of a few stored endings. It moves a magnetic metal, and some other magnets, only as a whole, and those thin as a usual metal does. For up to three pairs of endings, DFT then relaxes up to 6 Å on each side of the interface, with the rest of the film rigid, and the same atoms of each slab alone. The values are those of the pair with the highest work of separation less the cost of its two cuts, which is the potential's less what the bare slabs gain in DFT. Band edges are the unstrained bulk crystals' in HSE06, plus spin–orbit shifts from r²SCAN in VASP where an element is as heavy as Cu (in a magnet, only with Se, Br, Te or I). They are lined up by the atoms' potentials in each slab's middle, and followed to the interface along any field there. Where a metal's carriers enter r²SCAN's own bands, they are read just behind the relaxed atoms. The crystals were relaxed once beforehand in VASP's r²SCAN+rVV10, and PET-MAD ranked their faces.", "check_against_measurements": {"summary": "The valence offsets were compared with published measurements on 103 pairs, whatever face was measured, and the conduction offsets on 40, many of them derived from measured gaps. They were 0.91 and 0.93 eV off (root mean square). Half of the valence offsets were within 0.38 eV, but 19 missed by over 1 eV, and the worst by 3.9 eV. Sorted afterwards, those with a face that is said to be made neutral by a partly filled plane, or with a warning of a field, did no better than predicting no change, and those with a gap of over 6 eV were about 1.2 eV off. The work and the dipole are unchecked. About a fifth of the library was added after this comparison: most of its magnets, ordered alloys and semimetals, every crystal of over 24 atoms, and those with Pr, Nd or a noble gas.", "properties": {"valence offset": {"bar": "missed, with a mean error in a change of 0.92 eV, against a bar of 0.35 and 1.76 for predicting no change", "least_change_taken_as_resolved": "0.95 eV"}, "conduction offset": {"bar": "missed, with a mean error in a change of 0.70 eV, against a bar of 0.35 and 1.42 for predicting no change", "least_change_taken_as_resolved": "0.95 eV"}}}, "known_limit": "Our DFT code often warns that a k-mesh, which is shifted off Γ, lacks the crystal's symmetry. For 107 bulk crystals with that warning, the HSE06 gaps were within 0.1 eV of VASP's. Its effect on the slabs is untested.", "no_result": "PbO₂ has no gap in HSE06 with spin–orbit coupling.", "run_times": ["structure search with the learned potential PET-MAD and D3 (209 atoms): 609 s on 16 vCPUs (Intel Xeon).", "r²SCAN+rVV10 potentials and edges of a bulk crystal in our DFT code, 2 runs (6 to 32 atoms): 11 to 19 s each on 16 vCPUs (Intel Xeon).", "HSE06 band edges of a bulk crystal in our DFT code, 2 runs (6 to 32 atoms): 9 to 22 s each on 16 vCPUs (AMD EPYC, Intel Xeon)."]}